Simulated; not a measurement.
{"series": "Wet etching of Si(OH)₃–SiH₃ by water", "what_changes": "the number of explicit waters", "about": "These values are gathered from the members' own records, and the series may have further members that aren't given here. A pair of members is compared in the methods that have both. The methods disagree on it if two put it in opposite orders, each by more than any stated margin, and it's otherwise too close to tell if one is within that margin. Signs are counted likewise. A percentage is null where the mean size is within the margin. Agreement between methods doesn't show that they're right.", "quantities": [{"quantity": "the free-energy barrier at 25 °C, in kJ/mol, as the largest rise from the separate reactants, their complex or an intermediate", "methods_and_checks": ["Each cluster is a free molecule, whose name gives the bond that breaks after a dash, or as atoms 1 and 2 of its SMILES, and one step's rate isn't a film's etch rate. The functionals' values are def2-TZVPD single points by PySCF 2.15.1, in SMD water unless another continuum is named, on B3LYP-D4's structures, which a learned potential proposed, and with B3LYP-D4's vibrations. Any CCSD(T) is Psi4 1.11's DLPNO, with MP2's correction to the basis limit and ωB97M-V's solvation. The separate reactants are the cluster alone, and the etchant with its waters, each at 1 mol/L but for water, which is pure. Every method's barrier is along the path whose top is the lowest found by ωB97M-V, though it may start from a minimum beside that path, and every method's highest free energy is on that same path, which needn't be the lowest by the other methods. These calculations missed their check against measurements. ωB97M-V's barriers are 13 kJ/mol (17%) off on average for molecules in water, and order 49 of 53 clearly different pairs rightly, but its differences are about as far off as the measured ones are large. Against films' etch rates it's 27 kJ/mol (30%) off for Si, Ge and their compounds, and 44 (54%) too low for metals' oxides. It orders only 24 of 35 clear pairs of films rightly, and wrongly makes nitride faster than silica in dilute HF, and Ge slower than Si in H₂O₂."], "members": [{"member": "no further water molecules", "note": "Direct.", "ωB97M-V": 146.6, "PBE0-D3(BJ)": 148.5, "r²SCAN-D4": 145.4, "LC-ωPBE-D3(BJ)": 163.8, "CCSD(T)": 159.5, "ωB97M-V in C-PCM": 150.4}, {"member": "1 further water molecule", "note": "Associative.", "ωB97M-V": 112.5, "PBE0-D3(BJ)": 113.2, "r²SCAN-D4": 107.4, "LC-ωPBE-D3(BJ)": 129.5, "CCSD(T)": 128.6, "ωB97M-V in C-PCM": 123.6}, {"member": "2 further water molecules", "note": "Associative. Its record lists a doubt.", "ωB97M-V": 95.9, "PBE0-D3(BJ)": 94.1, "r²SCAN-D4": 88.0, "LC-ωPBE-D3(BJ)": 111.1, "CCSD(T)": 110.3, "ωB97M-V in C-PCM": 102.8}, {"member": "3 further water molecules", "note": "Associative.", "ωB97M-V": 97.6, "PBE0-D3(BJ)": 94.2, "r²SCAN-D4": 89.8, "LC-ωPBE-D3(BJ)": 112.4, "CCSD(T)": 111.8, "ωB97M-V in C-PCM": 103.9}, {"member": "4 further water molecules", "note": "Associative.", "ωB97M-V": 92.8, "PBE0-D3(BJ)": 88.6, "r²SCAN-D4": 84.2, "LC-ωPBE-D3(BJ)": 106.7, "CCSD(T)": 106.3, "ωB97M-V in C-PCM": 98.0}, {"member": "6 further water molecules", "note": "Associative.", "ωB97M-V": 90.9, "PBE0-D3(BJ)": 83.8, "r²SCAN-D4": 82.0, "LC-ωPBE-D3(BJ)": 100.8, "ωB97M-V in C-PCM": 95.0}], "agreement": {"margin": 4.0, "all methods": {"on_each_member's_sign": {"agree": 6, "disagree": 0}, "on_each_pair's_order": {"agree": 12, "disagree": 0, "too_close_to_tell": 3}}, "PBE0-D3(BJ) against ωB97M-V": {"on_each_member's_sign": {"agree": 6, "disagree": 0}, "on_each_pair's_order": {"agree": 12, "disagree": 0, "too_close_to_tell": 3}, "mean_difference": -2.32, "mean_absolute_difference_as_percent_of_the_mean_size": 3.0, "mean_absolute_difference_in_changes_between_members_as_percent_of_their_mean_size": 18.1}, "r²SCAN-D4 against ωB97M-V": {"on_each_member's_sign": {"agree": 6, "disagree": 0}, "on_each_pair's_order": {"agree": 12, "disagree": 0, "too_close_to_tell": 3}, "mean_difference": -6.58, "mean_absolute_difference_as_percent_of_the_mean_size": 6.2, "mean_absolute_difference_in_changes_between_members_as_percent_of_their_mean_size": 14.5}, "LC-ωPBE-D3(BJ) against ωB97M-V": {"on_each_member's_sign": {"agree": 6, "disagree": 0}, "on_each_pair's_order": {"agree": 12, "disagree": 0, "too_close_to_tell": 3}, "mean_difference": 14.7, "mean_absolute_difference_as_percent_of_the_mean_size": 13.8, "mean_absolute_difference_in_changes_between_members_as_percent_of_their_mean_size": 13.6}, "ωB97M-V in C-PCM against ωB97M-V": {"on_each_member's_sign": {"agree": 6, "disagree": 0}, "on_each_pair's_order": {"agree": 12, "disagree": 0, "too_close_to_tell": 3}, "mean_difference": 6.23, "mean_absolute_difference_as_percent_of_the_mean_size": 5.9, "mean_absolute_difference_in_changes_between_members_as_percent_of_their_mean_size": 13.6}, "CCSD(T) against ωB97M-V": {"on_each_member's_sign": {"agree": 5, "disagree": 0}, "on_each_pair's_order": {"agree": 8, "disagree": 0, "too_close_to_tell": 2}, "mean_difference": 14.2, "mean_absolute_difference_as_percent_of_the_mean_size": 13.0, "mean_absolute_difference_in_changes_between_members_as_percent_of_their_mean_size": 5.9}}}, {"quantity": "the path's highest free energy above the separate reactants at 25 °C, in kJ/mol", "methods_and_checks": ["Each cluster is a free molecule, whose name gives the bond that breaks after a dash, or as atoms 1 and 2 of its SMILES, and one step's rate isn't a film's etch rate. The functionals' values are def2-TZVPD single points by PySCF 2.15.1, in SMD water unless another continuum is named, on B3LYP-D4's structures, which a learned potential proposed, and with B3LYP-D4's vibrations. Any CCSD(T) is Psi4 1.11's DLPNO, with MP2's correction to the basis limit and ωB97M-V's solvation. The separate reactants are the cluster alone, and the etchant with its waters, each at 1 mol/L but for water, which is pure. Every method's barrier is along the path whose top is the lowest found by ωB97M-V, though it may start from a minimum beside that path, and every method's highest free energy is on that same path, which needn't be the lowest by the other methods. These calculations missed their check against measurements. ωB97M-V's barriers are 13 kJ/mol (17%) off on average for molecules in water, and order 49 of 53 clearly different pairs rightly, but its differences are about as far off as the measured ones are large. Against films' etch rates it's 27 kJ/mol (30%) off for Si, Ge and their compounds, and 44 (54%) too low for metals' oxides. It orders only 24 of 35 clear pairs of films rightly, and wrongly makes nitride faster than silica in dilute HF, and Ge slower than Si in H₂O₂."], "members": [{"member": "no further water molecules", "ωB97M-V": 146.6, "PBE0-D3(BJ)": 148.5, "r²SCAN-D4": 145.4, "LC-ωPBE-D3(BJ)": 163.8, "CCSD(T)": 159.5, "ωB97M-V in C-PCM": 150.4}, {"member": "1 further water molecule", "ωB97M-V": 112.5, "PBE0-D3(BJ)": 113.2, "r²SCAN-D4": 107.4, "LC-ωPBE-D3(BJ)": 129.5, "CCSD(T)": 128.6, "ωB97M-V in C-PCM": 123.6}, {"member": "2 further water molecules", "ωB97M-V": 95.9, "PBE0-D3(BJ)": 94.1, "r²SCAN-D4": 88.0, "LC-ωPBE-D3(BJ)": 111.1, "CCSD(T)": 110.3, "ωB97M-V in C-PCM": 102.8}, {"member": "3 further water molecules", "ωB97M-V": 97.6, "PBE0-D3(BJ)": 94.2, "r²SCAN-D4": 89.8, "LC-ωPBE-D3(BJ)": 112.4, "CCSD(T)": 111.8, "ωB97M-V in C-PCM": 103.9}, {"member": "4 further water molecules", "ωB97M-V": 92.8, "PBE0-D3(BJ)": 88.6, "r²SCAN-D4": 84.2, "LC-ωPBE-D3(BJ)": 106.7, "CCSD(T)": 106.3, "ωB97M-V in C-PCM": 98.0}, {"member": "6 further water molecules", "ωB97M-V": 90.9, "PBE0-D3(BJ)": 83.8, "r²SCAN-D4": 82.0, "LC-ωPBE-D3(BJ)": 100.8, "ωB97M-V in C-PCM": 95.0}], "agreement": {"margin": 4.0, "all methods": {"on_each_member's_sign": {"agree": 6, "disagree": 0}, "on_each_pair's_order": {"agree": 12, "disagree": 0, "too_close_to_tell": 3}}, "PBE0-D3(BJ) against ωB97M-V": {"on_each_member's_sign": {"agree": 6, "disagree": 0}, "on_each_pair's_order": {"agree": 12, "disagree": 0, "too_close_to_tell": 3}, "mean_difference": -2.32, "mean_absolute_difference_as_percent_of_the_mean_size": 3.0, "mean_absolute_difference_in_changes_between_members_as_percent_of_their_mean_size": 18.1}, "r²SCAN-D4 against ωB97M-V": {"on_each_member's_sign": {"agree": 6, "disagree": 0}, "on_each_pair's_order": {"agree": 12, "disagree": 0, "too_close_to_tell": 3}, "mean_difference": -6.58, "mean_absolute_difference_as_percent_of_the_mean_size": 6.2, "mean_absolute_difference_in_changes_between_members_as_percent_of_their_mean_size": 14.5}, "LC-ωPBE-D3(BJ) against ωB97M-V": {"on_each_member's_sign": {"agree": 6, "disagree": 0}, "on_each_pair's_order": {"agree": 12, "disagree": 0, "too_close_to_tell": 3}, "mean_difference": 14.7, "mean_absolute_difference_as_percent_of_the_mean_size": 13.8, "mean_absolute_difference_in_changes_between_members_as_percent_of_their_mean_size": 13.6}, "ωB97M-V in C-PCM against ωB97M-V": {"on_each_member's_sign": {"agree": 6, "disagree": 0}, "on_each_pair's_order": {"agree": 12, "disagree": 0, "too_close_to_tell": 3}, "mean_difference": 6.23, "mean_absolute_difference_as_percent_of_the_mean_size": 5.9, "mean_absolute_difference_in_changes_between_members_as_percent_of_their_mean_size": 13.6}, "CCSD(T) against ωB97M-V": {"on_each_member's_sign": {"agree": 5, "disagree": 0}, "on_each_pair's_order": {"agree": 8, "disagree": 0, "too_close_to_tell": 2}, "mean_difference": 14.2, "mean_absolute_difference_as_percent_of_the_mean_size": 13.0, "mean_absolute_difference_in_changes_between_members_as_percent_of_their_mean_size": 5.9}}}]}